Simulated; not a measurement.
{"material": "Fddd TiSi₂(111) on I4₁/a HfGeO₄(103)", "family": "metals on semiconductors and insulators", "design": {"substrate": "HfGeO4", "film": "TiSi2", "fit": 1}, "method": "One abrupt interface between two stoichiometric slabs in vacuum, at 0 K, with the film strained to the substrate. Indices are on the axes of each space group's standard setting. Each crystal was relaxed beforehand in r²SCAN+rVV10 in VASP. The learned potential PET-MAD ranked its faces and endings, and with D3 chose the arrangement, and but for magnetic metals and some other magnets set the film's thinning and inner displacements and each slab's far face, which DFT holds as they are. r²SCAN+rVV10 in our DFT code (PAW, 480 eV, dipole correction) relaxed up to 6 Å on each side of the interface, and the same atoms of each slab alone, for up to three pairs of endings. The values are those of the pair with the highest work of separation less the cost of its two cuts, which is the potential's less what the bare slabs gain in DFT. Band edges are those of the unstrained bulk crystals in HSE06, plus any spin–orbit shift from r²SCAN in VASP, lined up by the atoms' potentials in each slab's middle, and followed to the interface along any field there.", "check_against_measurements": {"summary": "The barriers were compared with published measurements on 249 pairs, whatever face was measured and with a pair's two barriers related by its measured gap, and were 0.45 eV off for electrons and 0.53 for holes (root mean square), with the largest misses on wide gaps. Their differences between two substrates under one metal beat predicting none, though for electrons only narrowly without the gaps of over 5 eV, but those between two metals on one substrate didn't: they were 0.44 eV off against 0.38, though 70% of those measured at 0.2 eV or more had the right sign. The works were compared with those of 62 pairs, mostly from liquid drops on ceramics or glass and then raised by 28% (the median by which the solid metals' calculated surface energies exceed their liquids' measured surface tensions), and were 0.76 J/m² too high on average, most of all on nitrides, SiC and diamond, and their differences were worse than predicting none (1.04 against 0.54 J/m²). The dipole is unchecked. Where two metals' barriers were calculated to differ by 0.65 eV or more, the measured difference was typically a third of that, so a ranking of metals is the calculation's, and may not hold in real contacts. The 25 electron barriers that were calculated at 0.6 eV or less, with 1.5 eV or more for holes, were 0.5 eV too low on average. About a fifth of the library was added after this comparison: most of its magnets, ordered alloys and semimetals, every crystal of over 24 atoms, and those with Pr, Nd or a noble gas. Eleven electron barriers with those metals, seven of them Cr's, were then 0.77 eV off, or 0.43 without Cr on BN, which was 2.2 eV too low. Three more were stopped unfinished.", "properties": {"electron barrier": {"bar": "missed, with an error in a change of substrate of 0.63 eV, against a bar of 0.40 and 1.31 for predicting no change", "least_change_taken_as_resolved": "0.65 eV"}, "hole barrier": {"bar": "missed, with an error in a change of substrate of 0.80 eV, against a bar of 0.40 and 1.71 for predicting no change", "least_change_taken_as_resolved": "0.8 eV"}}, "failed": {"a barrier's change between two metals on one substrate": "an error of 0.44 eV, against a bar of 0.40 and 0.38 for predicting no change", "work of separation": "an error in a change of 1.04 J/m², against a bar of 0.45 and 0.54 for predicting no change"}}, "known_limit": "Against measurements of liquid metals on crystals with a gap, this method's works of separation did worse than predicting no change. They are those of ideal, clean faces, and can be many times the measured ones, above all on diamond, SiC and nitrides. Our DFT code often warns that a k-mesh, which is shifted off Γ, lacks the crystal's symmetry. For 107 bulk crystals with that warning, the HSE06 gaps were within 0.1 eV of VASP's. Its effect on the slabs is untested.", "warnings": ["Nothing tests how far the two crystals would react in time, or whether this interface could be grown. Other faces, endings or oxygen contents can give very different values."], "caution": "Some of these results are doubtful; see the notes after them.", "substrate": {"formula": "HfGeO4", "space_group": "I4_1/a", "lattice_lengths_A": [4.846, 4.846, 10.453], "face": "(103)", "cells_in_the_ending": 1, "outer_planes_before_relaxing": "GeO₂, GeO₂ at 0.6 Å, HfO₂ at 1.3 Å, HfO₂ at 2.2 Å", "on_the_relaxed_bare_face": "each element's outermost atom lies at a depth of 0.0 Å for O, 0.6 Å for Ge and 1.4 Å for Hf", "hse06_gap_eV": 6.24, "r2scan_rvv10_gap_without_spin_orbit_coupling_eV": 5.04, "spin_orbit_coupling_included": true, "bare_ionisation_energy_eV": 9.06, "bare_electron_affinity_eV": 2.82}, "film": {"formula": "TiSi2", "space_group": "Fddd", "lattice_lengths_A": [4.777, 8.226, 8.508], "face": "(111)", "cells_in_the_ending": 1, "outer_planes_before_relaxing": "Si, Si at 0.9 Å, Ti at 1.3 Å, Ti at 2.2 Å (the cut goes through a plane of Si₂, and leaves it partly filled, with Si)", "on_the_relaxed_bare_face": "each element's outermost atom lies at a depth of 0.0 Å for Si and 1.0 Å for Ti", "note": "The lattice lengths are the unstrained crystal's, and the bare levels the strained film's.", "bare_work_function_eV": 4.59}, "fit": "2 cells of TiSi₂(111) on 1 of HfGeO₄(103), with [10-1] along [010], in 43.4 Å² and 132 atoms; the film is strained by −0.5% and −3.0% in the plane and +0.8% along its normal", "values": {"electron_barrier_eV": 1.71, "hole_barrier_eV": 4.54, "work_of_separation_J_per_m2": 2.35, "shortest_distance_across_A": 1.71, "interface_dipole_eV": 0.07}, "standard_errors": {}, "definitions": {"electron_barrier_eV": "The substrate's conduction edge less the Fermi level.", "hole_barrier_eV": "The Fermi level less the substrate's valence edge.", "work_of_separation_J_per_m2": "The energy to part the interface into two relaxed slabs, with the film still strained.", "shortest_distance_across_A": "The shortest distance between an atom of the substrate and one of the film.", "interface_dipole_eV": "How far joining raises the film's levels against the substrate's, from where a common vacuum level puts them."}, "search": ["the learned potential PET-MAD, with D3's dispersion, relaxed 96 placings of 3 pairs of endings, and has a work of separation of 2.73 J/m² for this one", "HfGeO₄ ends, before relaxing and in one cell of its face, in GeO₂, GeO₂ at 0.6 Å, HfO₂ at 1.3 Å, HfO₂ at 2.2 Å", "TiSi₂ ends, before relaxing and in one cell of its face, in Si, Si at 0.9 Å, Ti at 1.3 Å, Ti at 2.2 Å (the cut goes through a plane of Si₂, and leaves it partly filled, with Si)"], "other_endings": ["in the same DFT with HfGeO₄ ending in GeO₂, HfO₂ at 0.8 Å, HfO₂ at 1.7 Å, GeO₂ at 2.4 Å (the cut goes through a plane of GeO₃, and leaves it partly filled, with GeO₂), which ranks 0.30 J/m² behind: electron barrier 1.47 eV, hole barrier 4.77 eV, dipole +0.00 eV and work of separation 1.93 J/m², with a bare ionisation energy of 9.36 eV for HfGeO₄ and Si–O nearest across (its joined cell's furthest atom, of O, moved 1.61 Å; less sure, for a rearranged joined cell and the start of a reaction or of mixing)", "in the same DFT with HfGeO₄ ending in HfO₂, HfO₂ at 1.0 Å, GeO₂ at 1.7 Å, GeO₂ at 2.3 Å, which ranks 1.32 J/m² behind: electron barrier 1.09 eV, hole barrier 5.15 eV, dipole +1.82 eV and work of separation 1.04 J/m², with a bare ionisation energy of 7.92 eV for HfGeO₄ and Si–O nearest across (its joined cell's furthest atom, of Si, moved 0.85 Å)"], "bonding": "shortest distance across 1.71 Å (Si–O, the film's atom first); contacts within 1.17 times their covalent radii and 0.7 Å of both atoms' shortest: Si–O 11.5 per nm² at 1.71–1.80 Å, Ti–Ge 2.3 per nm² at 2.45 Å, Si–Ge 2.3 per nm² at 2.58 Å", "structure": {"cell_A": [[4.846, 0.0, 0.0], [-2.423, 8.952, 0.0], [0.0, 0.0, 50.4]], "symbols": "O O Hf Hf O O Ge O O O O Ge O O Hf Hf O O Ge O O O O Ge O O Hf Hf O O Ge O O O O Ge O O Hf Hf O O Ge O O O O Ge O O Hf Hf O O Ge O O O O Ge O O Hf Hf O O Ge O O O O Ge O O Hf Hf O O Ge O O O O Ge Si Si Ti Ti Si Si Si Si Ti Ti Si Si Si Si Ti Ti Si Si Si Si Ti Ti Si Si Si Si Ti Ti Si Si Si Si Ti Ti Si Si Si Si Ti Ti Si Si Si Si Ti Ti Si Si", "substrate_atoms": 84, "positions_from_the_learned_potential_A": [[3.08, 4.62, 7.66], [-0.93, 7.88, 7.93], [2.58, 6.39, 8.32], [2.3, 3.2, 8.95], [0.77, 2.01, 8.88], [1.06, 4.97, 8.96], [-0.09, 8.65, 9.28], [3.2, 1.25, 9.36], [1.28, 7.52, 9.53], [-1.35, 6.2, 10.06], [-0.96, 3.59, 10.27], [0.01, 5.05, 10.34], [-1.31, 8.8, 10.57], [1.48, 3.27, 10.94], [-0.01, 1.66, 10.75], [2.42, 7.22, 11.64], [0.82, 5.84, 11.68], [3.71, 0.0, 11.78], [2.45, 3.66, 12.38], [3.26, 5.24, 12.42], [3.7, 2.45, 12.54], [1.11, 1.37, 12.76], [-0.84, 7.62, 12.96], [2.44, 0.23, 13.01], [1.12, 3.87, 13.52], [1.58, 7.08, 13.69], [0.0, 5.66, 13.74], [0.0, 2.17, 14.45], [3.26, 0.75, 14.49], [3.72, 3.96, 14.67], [2.42, 7.63, 15.15], [0.84, 0.24, 15.21], [-1.12, 6.44, 15.37], [1.12, 5.32, 15.65], [1.58, 2.57, 15.8], [2.42, 4.14, 15.86], [1.12, 7.8, 16.35], [4.01, 2.06, 16.52], [2.42, 0.64, 16.57], [0.0, 6.1, 17.28], [3.26, 4.69, 17.32], [-1.12, 7.89, 17.5], [0.0, 2.61, 17.98], [0.84, 4.17, 18.04], [1.3, 1.42, 18.19], [3.54, 0.3, 18.48], [1.58, 6.51, 18.63], [2.42, 8.07, 18.69], [3.54, 2.79, 19.17], [-0.84, 5.99, 19.35], [2.42, 4.58, 19.4], [2.42, 1.08, 20.1], [-1.58, 8.62, 20.15], [1.3, 2.87, 20.33], [0.0, 6.54, 20.81], [0.84, 8.1, 20.87], [1.3, 5.36, 21.02], [3.54, 4.24, 21.31], [4.01, 1.49, 21.46], [-0.0, 3.05, 21.52], [-1.27, 6.71, 22.04], [1.57, 1.0, 22.17], [2.43, 8.52, 22.15], [2.44, 4.99, 22.93], [0.83, 3.62, 23.0], [1.35, 6.8, 23.25], [2.39, 1.56, 23.62], [3.25, 3.09, 23.75], [3.66, 0.33, 23.8], [-1.29, 8.2, 24.07], [-0.83, 5.39, 24.3], [-0.05, 6.96, 24.3], [1.06, 1.71, 24.79], [1.61, 4.86, 25.21], [0.02, 3.51, 25.08], [4.77, 0.03, 25.56], [0.64, 7.59, 25.9], [3.63, 1.7, 26.07], [2.32, 5.4, 26.8], [-1.75, 7.05, 26.38], [-0.92, 4.4, 26.82], [1.03, 3.04, 27.06], [1.43, 0.28, 27.01], [2.45, 1.85, 27.49], [4.57, 0.59, 42.74], [-1.14, 7.85, 42.15], [0.03, 2.86, 41.78], [2.4, 1.07, 40.99], [-0.03, 0.45, 40.39], [-0.07, 7.62, 39.64], [1.14, 2.6, 39.36], [3.49, 0.85, 38.39], [1.08, 0.2, 38.06], [-0.16, 2.9, 37.17], [2.27, 2.28, 36.82], [4.66, 0.49, 35.9], [-0.2, 8.92, 35.61], [0.98, 2.66, 34.68], [3.41, 2.04, 34.34], [0.98, 0.23, 33.45], [0.98, 8.57, 33.08], [2.12, 2.31, 32.18], [-0.3, 1.8, 31.97], [-0.28, 8.88, 30.92], [2.1, 8.3, 30.59], [3.3, 2.1, 29.83], [0.84, 1.5, 29.7], [-0.44, 7.64, 27.29], [0.94, 5.07, 42.74], [2.49, 3.37, 42.15], [1.24, 7.34, 41.78], [-1.23, 5.55, 40.99], [1.18, 4.92, 40.39], [3.57, 3.14, 39.64], [2.35, 7.08, 39.36], [-0.15, 5.33, 38.39], [2.29, 4.68, 38.06], [1.06, 7.37, 37.17], [-1.37, 6.75, 36.82], [1.03, 4.97, 35.9], [3.43, 4.45, 35.61], [2.19, 7.14, 34.68], [-0.23, 6.51, 34.34], [2.16, 4.72, 33.44], [-0.27, 4.11, 33.08], [-1.5, 6.77, 32.16], [0.92, 6.28, 31.89], [3.25, 4.5, 30.91], [0.82, 3.9, 30.64], [-0.35, 6.54, 29.74], [2.03, 5.91, 29.27], [-0.18, 3.58, 28.19]], "relaxed_positions_A": [[3.08, 4.62, 7.66], [-0.93, 7.88, 7.93], [2.58, 6.39, 8.32], [2.3, 3.2, 8.95], [0.77, 2.01, 8.88], [1.06, 4.97, 8.96], [-0.09, 8.65, 9.28], [3.2, 1.25, 9.36], [1.28, 7.52, 9.53], [-1.35, 6.2, 10.06], [-0.96, 3.59, 10.27], [0.01, 5.05, 10.34], [-1.31, 8.8, 10.57], [1.48, 3.27, 10.94], [-0.01, 1.66, 10.75], [2.42, 7.22, 11.64], [0.82, 5.84, 11.68], [3.71, 0.0, 11.78], [2.45, 3.66, 12.38], [3.26, 5.24, 12.42], [3.7, 2.45, 12.54], [1.11, 1.37, 12.76], [-0.84, 7.62, 12.96], [2.44, 0.23, 13.01], [1.12, 3.87, 13.52], [1.58, 7.08, 13.69], [0.0, 5.66, 13.74], [0.0, 2.17, 14.45], [3.26, 0.75, 14.49], [3.72, 3.96, 14.67], [2.42, 7.63, 15.15], [0.84, 0.24, 15.21], [-1.12, 6.44, 15.37], [1.12, 5.32, 15.65], [1.58, 2.57, 15.8], [2.42, 4.14, 15.86], [1.12, 7.8, 16.35], [4.01, 2.06, 16.52], [2.42, 0.64, 16.57], [0.0, 6.1, 17.28], [3.26, 4.69, 17.32], [-1.12, 7.89, 17.5], [0.0, 2.61, 17.98], [0.84, 4.17, 18.04], [1.3, 1.42, 18.19], [3.54, 0.3, 18.48], [1.58, 6.51, 18.63], [2.42, 8.07, 18.69], [3.54, 2.79, 19.17], [-0.84, 5.99, 19.35], [2.42, 4.58, 19.4], [2.42, 1.08, 20.1], [-1.58, 8.62, 20.15], [1.3, 2.87, 20.33], [0.0, 6.54, 20.81], [0.84, 8.1, 20.87], [1.3, 5.36, 21.02], [3.54, 4.24, 21.31], [4.01, 1.49, 21.46], [0.0, 3.05, 21.52], [-1.29, 6.71, 22.0], [1.58, 0.99, 22.16], [2.44, 8.51, 22.19], [2.43, 4.99, 22.98], [0.86, 3.59, 22.98], [1.33, 6.79, 23.24], [2.39, 1.54, 23.63], [3.28, 3.06, 23.72], [3.67, 0.32, 23.8], [-1.28, 8.19, 24.06], [-0.79, 5.38, 24.27], [-0.04, 6.96, 24.34], [1.06, 1.68, 24.77], [1.65, 4.82, 25.15], [0.04, 3.49, 25.11], [4.78, 0.02, 25.59], [0.67, 7.56, 25.9], [3.63, 1.67, 26.05], [2.33, 5.37, 26.82], [-1.73, 7.03, 26.33], [-0.86, 4.4, 26.81], [1.04, 3.02, 27.04], [1.46, 0.26, 26.99], [2.47, 1.84, 27.52], [4.56, 0.59, 42.79], [-1.16, 7.84, 42.2], [0.01, 2.86, 41.82], [2.39, 1.06, 41.04], [-0.05, 0.44, 40.44], [-0.08, 7.61, 39.69], [1.12, 2.6, 39.41], [3.47, 0.85, 38.44], [1.06, 0.2, 38.11], [-0.18, 2.89, 37.22], [2.25, 2.27, 36.87], [4.64, 0.49, 35.95], [-0.22, 8.92, 35.66], [0.96, 2.66, 34.73], [3.39, 2.03, 34.39], [0.95, 0.25, 33.48], [0.95, 8.59, 33.11], [2.09, 2.33, 32.22], [-0.31, 1.81, 31.97], [-0.3, 8.86, 30.93], [2.09, 8.31, 30.61], [3.27, 2.08, 29.82], [0.82, 1.47, 29.69], [-0.45, 7.6, 27.31], [0.92, 5.07, 42.79], [2.47, 3.37, 42.2], [1.22, 7.34, 41.82], [-1.25, 5.54, 41.04], [1.16, 4.92, 40.44], [3.55, 3.14, 39.69], [2.33, 7.07, 39.41], [-0.17, 5.32, 38.44], [2.28, 4.67, 38.11], [1.04, 7.37, 37.22], [-1.39, 6.75, 36.87], [1.01, 4.96, 35.95], [3.41, 4.44, 35.66], [2.17, 7.14, 34.73], [-0.25, 6.51, 34.39], [2.15, 4.75, 33.49], [-0.28, 4.12, 33.12], [-1.52, 6.78, 32.19], [0.9, 6.27, 31.92], [3.26, 4.49, 30.93], [0.82, 3.91, 30.64], [-0.33, 6.53, 29.73], [2.06, 5.89, 29.34], [-0.12, 3.6, 28.23]], "largest_force_eV_per_A": 0.044}, "notes_on_the_results": {"warnings": ["The joined cell has rearranged, moving an atom of Si in TiSi₂ by 2.0 Å, and another search could end elsewhere.", "The crystals have begun to react or mix, and the values include that. These atoms have lost at least half of their shortest bonds to their own crystal, and are bonded to the other: 1 Si of TiSi₂ (from Ti to O)."]}, "run_times": ["structure search with the learned potential PET-MAD and D3 (132 atoms): 567 s on 16 vCPUs (AMD EPYC).", "r²SCAN+rVV10 potentials and edges of a bulk crystal in our DFT code (12 atoms): 6 s on 16 vCPUs (AMD EPYC).", "HSE06 band edges of a bulk crystal in our DFT code (12 atoms): 11 s on 16 vCPUs (AMD EPYC).", "r²SCAN+rVV10 relaxation of a slab in our DFT code, 7 runs (48 to 132 atoms): 47 to 1,233 s each on 16 vCPUs (AMD EPYC, Intel Xeon).", "r²SCAN+rVV10 single point of a slab in our DFT code, 7 runs (48 to 132 atoms): 52 to 584 s each on 16 vCPUs (AMD EPYC, Intel Xeon)."]}